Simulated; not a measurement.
{"formula": "CuTa4Te4Se4", "space_group": "F-43m", "property": "plasma frequency and Fermi velocity", "method": {"name": "r²SCAN", "program": "The DFT code and BoltzTraP2 26.3.1", "known_error": "In our tests on 28 metals, its plasma frequencies missed the measured ones by 13% in the median and were mostly too high, most of all in the magnets Fe and FeSn, at 1.7 and 2.6 times the measured."}, "notes": ["BoltzTraP2 interpolated the bands from 165 irreducible k-points. The sums over the Fermi surface are at 300 K, without spin–orbit coupling. The plasma frequency is Drude's, unscreened. All electrons are taken to have one mean free path λ, which isn't calculated. Correlations that make electrons heavier are left out."], "values": {"plasma_frequency_eV": 1.76, "rms_fermi_velocity_1e5_m_per_s": 2.17, "resistivity_times_mean_free_path_1e-16_ohm_m2": 40.6}, "structure": {"cell": {"a": 10.855}, "sites": [["Cu", "4a", 0, 0, 0], ["Ta", "16e", 0.4006, 0.4006, 0.4006], ["Te", "16e", 0.1336, 0.1336, 0.1336], ["Se", "16e", 0.6308, 0.6308, 0.6308]], "relaxed_in": "r²SCAN", "starting_structure": "a guess, made by putting other elements into another crystal's structure, and relaxing or resizing it with learned potentials"}, "ground_state": {"method": "r²SCAN", "program": "dft", "energy_above_hull_meV_per_atom": 15, "magnetic_order": "none"}, "notes_on_the_results": {"notes": ["On their own k-mesh, these sums have 0.62 states per eV and atom at the Fermi level.", "The remaining notes are on the crystal's structure and ground state.", "Spin–orbit coupling takes the ground state's density of states at the Fermi level from 0.62 to 0.49 per eV per atom."]}, "run_times": {"this_property": ["r²SCAN single point with band energies, 2 runs (13 atoms, 5×5×5 k-mesh): 23 s (bands at 16 k-points) and 32 s (bands at 35 k-points) on 4 vCPUs (AMD EPYC).", "r²SCAN single point with band energies, 5 runs (13 atoms, 5×5×5 k-mesh): from 11 s (bands at 72 k-points) to 51 s (bands at 320 k-points) on 16 vCPUs (AMD EPYC), summing to 3.0 min.", "BoltzTraP2, band interpolation and Boltzmann transport, 4 runs (13 atoms, 5 bands): from 2 s (16 irreducible k-points) to 3 s (165 irreducible k-points) on 4 vCPUs (Intel Xeon), summing to 11 s.", "Together these used 53 vCPU-minutes."]}}